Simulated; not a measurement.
{"material": "amorphous Si₄₅Al₃₈Sc₁₇ oxynitride with 35% N", "family": "silicate, aluminate and oxynitride glasses", "design": {"Al": 38, "Mg": 0, "Sr": 0, "La": 0, "Y": 0, "Sc": 17, "Ta": 0, "Ti": 0, "nitrogen": 35}, "nominal_atomic_percent": {"Si": 18.23, "Al": 15.4, "Sc": 6.89, "O": 38.66, "N": 20.82}, "method": "One small cell of this glass, which a learned potential quenched from the melt. r²SCAN in the DFT code relaxed the atoms without spin, in a cell whose volume the potential had set, and HSE06 was run on the result. A gap lies between a cell's highest filled and lowest empty levels at Γ, so tail and defect states count. The formation energy is from the elements' crystals and O₂ and N₂ molecules, with no correction. The quench is many orders of magnitude faster than any real melt's, and the glass has no hydrogen or pores, so a deposited film may be denser or lighter. This composition may crystallise, unmix or lose nitrogen when it is really melted.", "check_against_measurements": "None of these values has been checked against measurements.", "atoms_in_the_cell": {"Al": 12, "N": 16, "O": 31, "Sc": 6, "Si": 14}, "shows_crystalline_order": false, "formation_energy_ev_per_atom": -2.42, "r2scan_gap_ev": 3.217, "hse06_gap_ev": 4.226, "relaxation": {"converged": true, "steps": 7, "energy_change_ev": -0.106, "largest_force_left_ev_per_angstrom": 0.047}, "structure_from_the_learned_potential": {"cubic_cell_side_angstrom": 9.803, "positions_angstrom": {"Al": [[5.821, 5.127, 3.614], [5.251, 8.227, 0.419], [2.934, 9.79, 0.65], [8.312, 4.937, 4.215], [4.3, 8.694, 7.681], [4.249, 5.61, 8.927], [2.135, 7.294, 1.212], [7.257, 0.946, 3.365], [7.467, 7.813, 2.706], [0.548, 7.254, 4.021], [1.062, 6.05, 8.706], [2.826, 4.966, 3.703]], "N": [[1.397, 1.56, 5.611], [6.92, 7.761, 0.964], [4.39, 5.822, 4.428], [7.358, 0.584, 8.85], [9.256, 8.236, 2.925], [6.189, 2.227, 0.583], [1.623, 6.175, 2.709], [1.764, 2.538, 8.62], [1.147, 8.951, 0.819], [8.741, 3.105, 9.54], [2.085, 5.293, 5.423], [9.295, 6.207, 5.383], [0.303, 4.662, 7.693], [4.54, 9.794, 9.312], [9.709, 6.108, 0.378], [8.471, 0.865, 1.765]], "O": [[7.117, 6.332, 3.622], [4.271, 2.679, 5.597], [1.055, 0.629, 3.11], [9.1, 4.696, 2.691], [1.389, 7.219, 7.445], [4.833, 7.287, 8.749], [6.579, 9.101, 3.596], [9.636, 9.283, 7.05], [2.862, 1.634, 1.141], [5.941, 4.83, 9.343], [9.583, 3.714, 5.133], [7.265, 7.889, 6.016], [1.491, 8.635, 5.057], [5.493, 9.527, 6.598], [7.248, 5.257, 6.998], [2.613, 6.169, 9.61], [9.115, 2.176, 7.125], [3.476, 0.627, 4.178], [3.893, 7.517, 6.296], [5.199, 2.249, 7.856], [3.348, 3.308, 3.322], [3.846, 3.834, 0.122], [5.73, 1.813, 3.532], [5.54, 4.499, 2.066], [6.797, 4.086, 4.697], [4.182, 5.063, 7.2], [3.672, 8.244, 1.395], [1.423, 3.919, 1.232], [2.634, 9.526, 7.339], [8.333, 1.243, 4.884], [8.476, 7.037, 8.133]], "Sc": [[3.037, 1.793, 7.066], [7.712, 0.064, 6.857], [5.503, 8.22, 5.071], [8.043, 5.089, 9.05], [5.763, 3.787, 6.519], [8.692, 8.097, 0.055]], "Si": [[5.439, 3.73, 0.694], [0.468, 5.179, 1.72], [0.074, 9.61, 2.097], [4.245, 2.139, 4.035], [0.561, 4.964, 6.025], [1.871, 0.446, 4.466], [3.58, 5.953, 5.917], [9.599, 2.088, 5.564], [8.069, 6.631, 6.595], [2.403, 2.951, 0.358], [5.725, 1.209, 9.031], [7.887, 1.722, 0.333], [1.292, 8.682, 6.82], [0.133, 3.021, 8.327]]}}, "structure_relaxed_by_dft": {"cubic_cell_side_angstrom": 9.803, "positions_angstrom": {"Al": [[5.816, 5.131, 3.627], [5.243, 8.223, 0.409], [2.93, 9.779, 0.653], [8.302, 4.94, 4.224], [4.297, 8.687, 7.668], [4.24, 5.605, 8.927], [2.128, 7.298, 1.218], [7.253, 0.931, 3.342], [7.465, 7.811, 2.712], [0.532, 7.258, 3.999], [1.023, 6.087, 8.699], [2.838, 4.979, 3.702]], "N": [[1.396, 1.582, 5.592], [6.913, 7.784, 0.97], [4.389, 5.864, 4.416], [7.35, 0.575, 8.847], [9.251, 8.225, 2.884], [6.176, 2.218, 0.573], [1.623, 6.166, 2.712], [1.76, 2.537, 8.631], [1.163, 8.956, 0.836], [8.725, 3.104, 9.529], [2.106, 5.253, 5.434], [9.305, 6.208, 5.377], [0.311, 4.664, 7.692], [4.525, 9.784, 9.299], [9.714, 6.102, 0.403], [8.456, 0.833, 1.743]], "O": [[7.12, 6.333, 3.632], [4.308, 2.681, 5.593], [1.041, 0.64, 3.1], [9.088, 4.683, 2.698], [1.413, 7.24, 7.432], [4.824, 7.282, 8.75], [6.581, 9.092, 3.614], [9.635, 9.285, 7.028], [2.871, 1.623, 1.147], [5.925, 4.82, 9.344], [9.584, 3.721, 5.138], [7.268, 7.861, 6.067], [1.498, 8.65, 5.036], [5.502, 9.507, 6.573], [7.268, 5.236, 7.028], [2.593, 6.171, 9.601], [9.116, 2.17, 7.128], [3.471, 0.653, 4.159], [3.897, 7.514, 6.303], [5.162, 2.235, 7.865], [3.379, 3.331, 3.321], [3.835, 3.843, 0.153], [5.733, 1.825, 3.486], [5.581, 4.519, 2.059], [6.787, 4.094, 4.718], [4.19, 5.064, 7.199], [3.674, 8.229, 1.384], [1.401, 3.895, 1.236], [2.632, 9.549, 7.313], [8.337, 1.275, 4.861], [8.541, 7.013, 8.14]], "Sc": [[3.023, 1.815, 7.07], [7.728, 0.06, 6.878], [5.531, 8.176, 5.079], [8.03, 5.103, 9.081], [5.763, 3.779, 6.554], [8.664, 8.091, 0.08]], "Si": [[5.433, 3.728, 0.702], [0.47, 5.161, 1.733], [0.081, 9.609, 2.086], [4.258, 2.154, 4.031], [0.57, 4.964, 6.026], [1.873, 0.475, 4.441], [3.587, 5.958, 5.915], [9.592, 2.097, 5.563], [8.091, 6.606, 6.622], [2.402, 2.943, 0.378], [5.706, 1.197, 9.033], [7.872, 1.725, 0.335], [1.299, 8.703, 6.794], [0.132, 3.029, 8.33]]}}, "run_times": ["a learned potential's quench at 7 K/ps in LAMMPS, 4 melts to a run, 4 runs (400 to 402 atoms): 5,781 to 5,871 s each on 4 vCPUs (AMD EPYC).", "a learned potential's quench of 6 small cells in LAMMPS (79 atoms): 314 s on 4 vCPUs (AMD EPYC).", "r²SCAN relaxation, 6 runs (79 atoms): 18 to 86 s each on 16 vCPUs (Intel Xeon).", "r²SCAN single point, 6 runs (79 atoms): 6 to 18 s each on 16 vCPUs (Intel Xeon).", "HSE06 single point, 6 runs (79 atoms): 14 to 35 s each on 16 vCPUs (Intel Xeon)."]}